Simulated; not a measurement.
{"series": "Diffusion of F along grain boundaries of Rh (fcc)", "what_changes": "the boundary", "about": "These values are gathered from the members' own records, and the series may have further members that aren't given here. A pair of members is compared in the methods that have both. The methods disagree on it if two put it in opposite orders, each by more than any stated margin, and it's otherwise too close to tell if one is within that margin. Signs are counted likewise. A percentage is null where the mean size is within the margin. Agreement between methods doesn't show that they're right.", "quantities": [{"quantity": "activation energy in the easiest direction, in eV", "methods_and_checks": ["r²SCAN forms and saddles in the DFT code, from a learned potential's search, with the other methods as single points on those structures, scaled to their own lattices. They're at 0 K, with one defect in a small periodic cell. Each activation energy counts from the lowest state in its own cell, so a boundary that binds the mover can have a higher one than the crystal and still carry more. H, B, C, N and O were made to travel only as interstitials. This sort missed its lab check, of activation energies in metals. Differences between guests in one metal were off by 0.41 eV, or 148% of their measured size. Differences between metals' self-diffusion were off by 0.50 eV, or 54% of their measured size. Most guests' measurements are of the triple product, which includes segregation, and were compared with the route's top over the guest in the perfect crystal. The median of three of our higher-energy boundaries stood for a polycrystal. Each was taken in its easiest direction, though a real polycrystal needs the harder ones too."], "members": [{"member": "Σ3 (111)[1-10] symmetric tilt boundary", "r²SCAN": 2.31, "PBEsol": 2.45, "RPBE": 2.17}, {"member": "Σ11 (113)[1-10] symmetric tilt boundary", "r²SCAN": 1.52, "PBEsol": 1.6, "RPBE": 1.51}, {"member": "Σ3 (112)[1-10] symmetric tilt boundary", "r²SCAN": 0.9, "PBEsol": 0.79, "RPBE": 0.88}, {"member": "Σ9 (221)[1-10] symmetric tilt boundary", "r²SCAN": 0.53, "PBEsol": 0.48, "RPBE": 0.56}, {"member": "Σ5 (001) twist boundary", "note": "For F as an interstitial, at the boundary: in this narrow cell it can travel through its periodic image, by a closed row of displaced atoms or by leaving a part of itself behind, which is no lone defect's route. Such forms, and the hops whose proposed paths do so, were set aside, though one such form lies 0.18 eV lower in r²SCAN, at the relaxations' settings. ", "r²SCAN": 1.76, "PBEsol": 1.77, "RPBE": 1.61}, {"member": "Σ9 (114)[1-10] symmetric tilt boundary", "r²SCAN": 0.99, "PBEsol": 1.12, "RPBE": 1.02}, {"member": "Σ7 (321)[-111] symmetric tilt boundary", "r²SCAN": 1.23, "PBEsol": 1.36, "RPBE": 1.22}, {"member": "Σ5 (210)[001] symmetric tilt boundary", "r²SCAN": 0.77, "PBEsol": 0.79, "RPBE": 0.64}, {"member": "Σ5 (310)[001] symmetric tilt boundary", "r²SCAN": 1.02, "PBEsol": 1.05, "RPBE": 0.93}], "agreement": {"margin": 0.05, "all methods": {"on_each_member's_sign": {"agree": 9, "disagree": 0}, "on_each_pair's_order": {"agree": 33, "disagree": 0, "too_close_to_tell": 3}}, "PBEsol against r²SCAN": {"on_each_member's_sign": {"agree": 9, "disagree": 0}, "on_each_pair's_order": {"agree": 34, "disagree": 0, "too_close_to_tell": 2}, "mean_difference": 0.0422, "mean_absolute_difference_as_percent_of_the_mean_size": 6.3, "mean_absolute_difference_in_changes_between_members_as_percent_of_their_mean_size": 15.9}, "RPBE against r²SCAN": {"on_each_member's_sign": {"agree": 9, "disagree": 0}, "on_each_pair's_order": {"agree": 34, "disagree": 0, "too_close_to_tell": 2}, "mean_difference": -0.0544, "mean_absolute_difference_as_percent_of_the_mean_size": 5.5, "mean_absolute_difference_in_changes_between_members_as_percent_of_their_mean_size": 13.4}}}, {"quantity": "segregation energy of the lowest state, in eV (negative where it's bound)", "methods_and_checks": ["r²SCAN forms and saddles in the DFT code, from a learned potential's search, with the other methods as single points on those structures, scaled to their own lattices. They're at 0 K, with one defect in a small periodic cell. Each activation energy counts from the lowest state in its own cell, so a boundary that binds the mover can have a higher one than the crystal and still carry more. H, B, C, N and O were made to travel only as interstitials. This sort missed its lab check, of activation energies in metals. Differences between guests in one metal were off by 0.41 eV, or 148% of their measured size. Differences between metals' self-diffusion were off by 0.50 eV, or 54% of their measured size. Most guests' measurements are of the triple product, which includes segregation, and were compared with the route's top over the guest in the perfect crystal. The median of three of our higher-energy boundaries stood for a polycrystal. Each was taken in its easiest direction, though a real polycrystal needs the harder ones too."], "members": [{"member": "Σ3 (111)[1-10] symmetric tilt boundary", "r²SCAN": -0.16, "PBEsol": -0.17, "RPBE": -0.15}, {"member": "Σ11 (113)[1-10] symmetric tilt boundary", "r²SCAN": -0.81, "PBEsol": -0.79, "RPBE": -0.73}, {"member": "Σ3 (112)[1-10] symmetric tilt boundary", "r²SCAN": -1.04, "PBEsol": -1.03, "RPBE": -0.95}, {"member": "Σ9 (221)[1-10] symmetric tilt boundary", "r²SCAN": -1.23, "PBEsol": -1.27, "RPBE": -1.14}, {"member": "Σ5 (001) twist boundary", "note": "For F as an interstitial, at the boundary: in this narrow cell it can travel through its periodic image, by a closed row of displaced atoms or by leaving a part of itself behind, which is no lone defect's route. Such forms, and the hops whose proposed paths do so, were set aside, though one such form lies 0.18 eV lower in r²SCAN, at the relaxations' settings. ", "r²SCAN": -1.37, "PBEsol": -1.34, "RPBE": -1.25}, {"member": "Σ9 (114)[1-10] symmetric tilt boundary", "r²SCAN": -0.87, "PBEsol": -0.88, "RPBE": -0.77}, {"member": "Σ7 (321)[-111] symmetric tilt boundary", "r²SCAN": -1.4, "PBEsol": -1.46, "RPBE": -1.29}, {"member": "Σ5 (210)[001] symmetric tilt boundary", "r²SCAN": -1.37, "PBEsol": -1.39, "RPBE": -1.23}, {"member": "Σ5 (310)[001] symmetric tilt boundary", "r²SCAN": -1.5, "PBEsol": -1.56, "RPBE": -1.32}], "agreement": {"margin": 0.05, "all methods": {"on_each_member's_sign": {"agree": 9, "disagree": 0}, "on_each_pair's_order": {"agree": 31, "disagree": 0, "too_close_to_tell": 5}}, "PBEsol against r²SCAN": {"on_each_member's_sign": {"agree": 9, "disagree": 0}, "on_each_pair's_order": {"agree": 33, "disagree": 0, "too_close_to_tell": 3}, "mean_difference": -0.0156, "mean_absolute_difference_as_percent_of_the_mean_size": 2.7, "mean_absolute_difference_in_changes_between_members_as_percent_of_their_mean_size": 8.4}, "RPBE against r²SCAN": {"on_each_member's_sign": {"agree": 9, "disagree": 0}, "on_each_pair's_order": {"agree": 31, "disagree": 0, "too_close_to_tell": 5}, "mean_difference": 0.102, "mean_absolute_difference_as_percent_of_the_mean_size": 9.4, "mean_absolute_difference_in_changes_between_members_as_percent_of_their_mean_size": 11.1}}}, {"quantity": "activation energy in the easiest direction less the perfect crystal's, in eV", "methods_and_checks": ["r²SCAN forms and saddles in the DFT code, from a learned potential's search, with the other methods as single points on those structures, scaled to their own lattices. They're at 0 K, with one defect in a small periodic cell. Each activation energy counts from the lowest state in its own cell, so a boundary that binds the mover can have a higher one than the crystal and still carry more. H, B, C, N and O were made to travel only as interstitials. This sort missed its lab check, of activation energies in metals. Differences between guests in one metal were off by 0.41 eV, or 148% of their measured size. Differences between metals' self-diffusion were off by 0.50 eV, or 54% of their measured size. Most guests' measurements are of the triple product, which includes segregation, and were compared with the route's top over the guest in the perfect crystal. The median of three of our higher-energy boundaries stood for a polycrystal. Each was taken in its easiest direction, though a real polycrystal needs the harder ones too."], "members": [{"member": "Σ3 (111)[1-10] symmetric tilt boundary", "r²SCAN": -0.15, "PBEsol": -0.02, "RPBE": -0.15}, {"member": "Σ11 (113)[1-10] symmetric tilt boundary", "r²SCAN": -0.94, "PBEsol": -0.87, "RPBE": -0.81}, {"member": "Σ3 (112)[1-10] symmetric tilt boundary", "r²SCAN": -1.57, "PBEsol": -1.68, "RPBE": -1.45}, {"member": "Σ9 (221)[1-10] symmetric tilt boundary", "r²SCAN": -1.93, "PBEsol": -1.98, "RPBE": -1.76}, {"member": "Σ5 (001) twist boundary", "note": "For F as an interstitial, at the boundary: in this narrow cell it can travel through its periodic image, by a closed row of displaced atoms or by leaving a part of itself behind, which is no lone defect's route. Such forms, and the hops whose proposed paths do so, were set aside, though one such form lies 0.18 eV lower in r²SCAN, at the relaxations' settings. ", "r²SCAN": -0.7, "PBEsol": -0.7, "RPBE": -0.71}, {"member": "Σ9 (114)[1-10] symmetric tilt boundary", "r²SCAN": -1.47, "PBEsol": -1.34, "RPBE": -1.31}, {"member": "Σ7 (321)[-111] symmetric tilt boundary", "r²SCAN": -1.23, "PBEsol": -1.11, "RPBE": -1.1}, {"member": "Σ5 (210)[001] symmetric tilt boundary", "r²SCAN": -1.69, "PBEsol": -1.68, "RPBE": -1.68}, {"member": "Σ5 (310)[001] symmetric tilt boundary", "r²SCAN": -1.44, "PBEsol": -1.42, "RPBE": -1.39}], "agreement": {"margin": 0.05, "all methods": {"on_each_member's_sign": {"agree": 8, "disagree": 0, "too_close_to_tell": 1}, "on_each_pair's_order": {"agree": 34, "disagree": 0, "too_close_to_tell": 2}}, "PBEsol against r²SCAN": {"on_each_member's_sign": {"agree": 8, "disagree": 0, "too_close_to_tell": 1}, "on_each_pair's_order": {"agree": 34, "disagree": 0, "too_close_to_tell": 2}, "mean_difference": 0.0356, "mean_absolute_difference_as_percent_of_the_mean_size": 5.8, "mean_absolute_difference_in_changes_between_members_as_percent_of_their_mean_size": 15.5}, "RPBE against r²SCAN": {"on_each_member's_sign": {"agree": 9, "disagree": 0}, "on_each_pair's_order": {"agree": 35, "disagree": 0, "too_close_to_tell": 1}, "mean_difference": 0.0844, "mean_absolute_difference_as_percent_of_the_mean_size": 7.0, "mean_absolute_difference_in_changes_between_members_as_percent_of_their_mean_size": 13.1}}}, {"quantity": "activation energy of that mover's dilute flux in the easiest direction less the perfect crystal's, in eV (with the segregation energy counted)", "methods_and_checks": ["r²SCAN forms and saddles in the DFT code, from a learned potential's search, with the other methods as single points on those structures, scaled to their own lattices. They're at 0 K, with one defect in a small periodic cell. Each activation energy counts from the lowest state in its own cell, so a boundary that binds the mover can have a higher one than the crystal and still carry more. H, B, C, N and O were made to travel only as interstitials. This sort missed its lab check, of activation energies in metals. Differences between guests in one metal were off by 0.41 eV, or 148% of their measured size. Differences between metals' self-diffusion were off by 0.50 eV, or 54% of their measured size. Most guests' measurements are of the triple product, which includes segregation, and were compared with the route's top over the guest in the perfect crystal. The median of three of our higher-energy boundaries stood for a polycrystal. Each was taken in its easiest direction, though a real polycrystal needs the harder ones too."], "members": [{"member": "Σ3 (111)[1-10] symmetric tilt boundary", "r²SCAN": -0.31, "PBEsol": -0.19, "RPBE": -0.3}, {"member": "Σ11 (113)[1-10] symmetric tilt boundary", "r²SCAN": -1.75, "PBEsol": -1.66, "RPBE": -1.54}, {"member": "Σ3 (112)[1-10] symmetric tilt boundary", "r²SCAN": -2.61, "PBEsol": -2.71, "RPBE": -2.4}, {"member": "Σ9 (221)[1-10] symmetric tilt boundary", "r²SCAN": -3.16, "PBEsol": -3.25, "RPBE": -2.9}, {"member": "Σ5 (001) twist boundary", "note": "For F as an interstitial, at the boundary: in this narrow cell it can travel through its periodic image, by a closed row of displaced atoms or by leaving a part of itself behind, which is no lone defect's route. Such forms, and the hops whose proposed paths do so, were set aside, though one such form lies 0.18 eV lower in r²SCAN, at the relaxations' settings. ", "r²SCAN": -2.07, "PBEsol": -2.05, "RPBE": -1.96}, {"member": "Σ9 (114)[1-10] symmetric tilt boundary", "r²SCAN": -2.33, "PBEsol": -2.22, "RPBE": -2.07}, {"member": "Σ7 (321)[-111] symmetric tilt boundary", "r²SCAN": -2.62, "PBEsol": -2.57, "RPBE": -2.39}, {"member": "Σ5 (210)[001] symmetric tilt boundary", "r²SCAN": -3.06, "PBEsol": -3.07, "RPBE": -2.91}, {"member": "Σ5 (310)[001] symmetric tilt boundary", "r²SCAN": -2.94, "PBEsol": -2.98, "RPBE": -2.71}], "agreement": {"margin": 0.05, "all methods": {"on_each_member's_sign": {"agree": 9, "disagree": 0}, "on_each_pair's_order": {"agree": 34, "disagree": 0, "too_close_to_tell": 2}}, "PBEsol against r²SCAN": {"on_each_member's_sign": {"agree": 9, "disagree": 0}, "on_each_pair's_order": {"agree": 35, "disagree": 0, "too_close_to_tell": 1}, "mean_difference": 0.0167, "mean_absolute_difference_as_percent_of_the_mean_size": 3.0, "mean_absolute_difference_in_changes_between_members_as_percent_of_their_mean_size": 10.4}, "RPBE against r²SCAN": {"on_each_member's_sign": {"agree": 9, "disagree": 0}, "on_each_pair's_order": {"agree": 34, "disagree": 0, "too_close_to_tell": 2}, "mean_difference": 0.186, "mean_absolute_difference_as_percent_of_the_mean_size": 8.0, "mean_absolute_difference_in_changes_between_members_as_percent_of_their_mean_size": 9.4}}}]}